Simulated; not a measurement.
{"series": "Adsorption of the compounds M(NMe2)4 on fluorinated β-Ga₂O₃(010), with 2.9 terminal F and 8.7 bridging F per nm²", "what_changes": "the central atom M", "about": "These values are gathered from the members' own records, and the series may have further members that aren't given here. A pair of members is compared in the methods that have both. The methods disagree on it if two put it in opposite orders, each by more than any stated margin, and it's otherwise too close to tell if one is within that margin. Signs are counted likewise. A percentage is null where the mean size is within the margin. Agreement between methods doesn't show that they're right.", "quantities": [{"quantity": "adsorption energy, in eV", "methods_and_checks": ["Plane-wave PAW DFT, with one adsorbate in a periodic slab's cell. A learned potential proposed the poses, r²SCAN+rVV10 relaxed the best, and the other functionals took its lowest structure, which they relaxed again on metals and left as it was elsewhere, so another form may be lower in them. Each value is for the lowest structure found in which the adsorbate stays whole, counted from the clean slab and the free adsorbate, and is negative for binding. A member that reacted in every start, or in effect in its lowest structure, is missing. Reactions weren't searched for and no barrier was calculated, so a member with no remark on a lower product may be only metastable too. Members can also differ in their cell, as each one's coverage shows, and unlike surfaces in their slab's thickness and in how fully they're ended."], "members": [{"member": "Ti(NMe2)4", "note": "0.7 per nm²; Ti bonded to the surface's F at 2.05 Å; counted from a metastable form of the clean slab; its class is unchecked against measurements", "r²SCAN+rVV10": -3.68, "rev-vdW-DF2": -3.05, "RPBE-D3": -2.85, "HSE06-D3": -3.42, "ωB97M-V": -3.69}, {"member": "Zr(NMe2)4", "note": "0.7 per nm²; Zr bonded to the surface's F at 2.16 Å, with 1 Ga–F bond of the slab opened; counted from a metastable form of the clean slab; its class is unchecked against measurements", "r²SCAN+rVV10": -4.13, "rev-vdW-DF2": -3.47, "RPBE-D3": -3.19, "HSE06-D3": -3.9, "ωB97M-V": -4.16}, {"member": "Sn(NMe2)4", "note": "0.7 per nm²; N bonded to the surface's Ga at 2.03 Å; counted from a metastable form of the clean slab; its class is unchecked against measurements", "r²SCAN+rVV10": -3.94, "rev-vdW-DF2": -3.34, "RPBE-D3": -3.0, "HSE06-D3": -3.62, "ωB97M-V": -3.9}, {"member": "Hf(NMe2)4", "note": "0.7 per nm²; Hf bonded to the surface's F at 2.14 Å, with 1 Ga–F bond of the slab opened; counted from a metastable form of the clean slab; its class is unchecked against measurements", "r²SCAN+rVV10": -4.02, "rev-vdW-DF2": -3.36, "RPBE-D3": -3.06, "HSE06-D3": -3.79, "ωB97M-V": -4.07}], "agreement": {"margin": 0.05, "all methods": {"on_each_member's_sign": {"agree": 4, "disagree": 0}, "on_each_pair's_order": {"agree": 5, "disagree": 0, "too_close_to_tell": 1}}, "rev-vdW-DF2 against r²SCAN+rVV10": {"on_each_member's_sign": {"agree": 4, "disagree": 0}, "on_each_pair's_order": {"agree": 5, "disagree": 0, "too_close_to_tell": 1}, "mean_difference": 0.637, "mean_absolute_difference_as_percent_of_the_mean_size": 16.2, "mean_absolute_difference_in_changes_between_members_as_percent_of_their_mean_size": 14.7}, "RPBE-D3 against r²SCAN+rVV10": {"on_each_member's_sign": {"agree": 4, "disagree": 0}, "on_each_pair's_order": {"agree": 6, "disagree": 0}, "mean_difference": 0.917, "mean_absolute_difference_as_percent_of_the_mean_size": 23.3, "mean_absolute_difference_in_changes_between_members_as_percent_of_their_mean_size": 27.3}, "HSE06-D3 against r²SCAN+rVV10": {"on_each_member's_sign": {"agree": 4, "disagree": 0}, "on_each_pair's_order": {"agree": 6, "disagree": 0}, "mean_difference": 0.26, "mean_absolute_difference_as_percent_of_the_mean_size": 6.6, "mean_absolute_difference_in_changes_between_members_as_percent_of_their_mean_size": 21.0}, "ωB97M-V against r²SCAN+rVV10": {"on_each_member's_sign": {"agree": 4, "disagree": 0}, "on_each_pair's_order": {"agree": 6, "disagree": 0}, "mean_difference": -0.0125, "mean_absolute_difference_as_percent_of_the_mean_size": 0.8, "mean_absolute_difference_in_changes_between_members_as_percent_of_their_mean_size": 20.3}}}]}